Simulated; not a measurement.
{"material": "Fm-3m TaC(100) on R-3m LaCuO₂(01-12)", "family": "metals on semiconductors and insulators", "design": {"substrate": "LaCuO2", "film": "TaC", "fit": 1}, "method": "One abrupt interface between two stoichiometric slabs in vacuum, at 0 K, with the film strained to the substrate. Indices are on the axes of each space group's standard setting. Each crystal was relaxed beforehand in r²SCAN+rVV10 in VASP. The learned potential PET-MAD ranked its faces and endings, and with D3 chose the arrangement, and but for magnetic metals and some other magnets set the film's thinning and inner displacements and each slab's far face, which DFT holds as they are. r²SCAN+rVV10 in our DFT code (PAW, 480 eV, dipole correction) relaxed up to 6 Å on each side of the interface, and the same atoms of each slab alone, for up to three pairs of endings. The values are those of the pair with the highest work of separation less the cost of its two cuts, which is the potential's less what the bare slabs gain in DFT. Band edges are those of the unstrained bulk crystals in HSE06, plus any spin–orbit shift from r²SCAN in VASP, lined up by the atoms' potentials in each slab's middle, and followed to the interface along any field there.", "check_against_measurements": {"summary": "The barriers were compared with published measurements on 249 pairs, whatever face was measured and with a pair's two barriers related by its measured gap, and were 0.45 eV off for electrons and 0.53 for holes (root mean square), with the largest misses on wide gaps. Their differences between two substrates under one metal beat predicting none, though for electrons only narrowly without the gaps of over 5 eV, but those between two metals on one substrate didn't: they were 0.44 eV off against 0.38, though 70% of those measured at 0.2 eV or more had the right sign. The works were compared with those of 62 pairs, mostly from liquid drops on ceramics or glass and then raised by 28% (the median by which the solid metals' calculated surface energies exceed their liquids' measured surface tensions), and were 0.76 J/m² too high on average, most of all on nitrides, SiC and diamond, and their differences were worse than predicting none (1.04 against 0.54 J/m²). The dipole is unchecked. Where two metals' barriers were calculated to differ by 0.65 eV or more, the measured difference was typically a third of that, so a ranking of metals is the calculation's, and may not hold in real contacts. The 25 electron barriers that were calculated at 0.6 eV or less, with 1.5 eV or more for holes, were 0.5 eV too low on average. About a fifth of the library was added after this comparison: most of its magnets, ordered alloys and semimetals, every crystal of over 24 atoms, and those with Pr, Nd or a noble gas. Eleven electron barriers with those metals, seven of them Cr's, were then 0.77 eV off, or 0.43 without Cr on BN, which was 2.2 eV too low. Three more were stopped unfinished.", "properties": {"electron barrier": {"bar": "missed, with an error in a change of substrate of 0.63 eV, against a bar of 0.40 and 1.31 for predicting no change", "least_change_taken_as_resolved": "0.65 eV"}, "hole barrier": {"bar": "missed, with an error in a change of substrate of 0.80 eV, against a bar of 0.40 and 1.71 for predicting no change", "least_change_taken_as_resolved": "0.8 eV"}}, "failed": {"a barrier's change between two metals on one substrate": "an error of 0.44 eV, against a bar of 0.40 and 0.38 for predicting no change", "work of separation": "an error in a change of 1.04 J/m², against a bar of 0.45 and 0.54 for predicting no change"}}, "warnings": ["Nothing tests how far the two crystals would react in time, or whether this interface could be grown. Other faces, endings or oxygen contents can give very different values."], "caution": "Some of these results are doubtful; see the notes after them.", "substrate": {"formula": "LaCuO2", "space_group": "R-3m", "lattice_lengths_A": [3.832, 3.832, 16.906], "face": "(01-12)", "cells_in_the_ending": 1, "outer_planes_before_relaxing": "O, LaCu at 0.7 Å, O at 1.3 Å", "on_the_relaxed_bare_face": "each element's outermost atom lies at a depth of 0.0 Å for O, 0.5 Å for La and 0.6 Å for Cu", "hse06_gap_eV": 3.82, "r2scan_rvv10_gap_without_spin_orbit_coupling_eV": 2.72, "spin_orbit_coupling_included": true, "bare_ionisation_energy_eV": 5.32, "bare_electron_affinity_eV": 1.51}, "film": {"formula": "TaC", "space_group": "Fm-3m", "lattice_lengths_A": [4.455, 4.455, 4.455], "face": "(100)", "cells_in_the_ending": 1, "outer_planes_before_relaxing": "TaC, TaC at 2.2 Å", "on_the_relaxed_bare_face": "each element's outermost atom lies at a depth of 0.0 Å for C and 0.2 Å for Ta", "note": "The lattice lengths are the unstrained crystal's, and the bare levels the strained film's.", "bare_work_function_eV": 3.68}, "fit": "7 cells of TaC(100) on 3 of LaCuO₂(01-12), with [01-3] along [20-2-1], in 69.6 Å² and 156 atoms; the film is strained by +2.8% and −2.5% in the plane and +0.1% along its normal", "values": {"electron_barrier_eV": 1.12, "hole_barrier_eV": 2.69, "work_of_separation_J_per_m2": 1.3, "shortest_distance_across_A": 1.89, "interface_dipole_eV": 1.05}, "standard_errors": {}, "definitions": {"electron_barrier_eV": "The substrate's conduction edge less the Fermi level.", "hole_barrier_eV": "The Fermi level less the substrate's valence edge.", "work_of_separation_J_per_m2": "The energy to part the interface into two relaxed slabs, with the film still strained.", "shortest_distance_across_A": "The shortest distance between an atom of the substrate and one of the film.", "interface_dipole_eV": "How far joining raises the film's levels against the substrate's, from where a common vacuum level puts them."}, "search": ["the learned potential PET-MAD, with D3's dispersion, relaxed 32 placings, and has a work of separation of 1.36 J/m² for this one", "LaCuO₂ ends, before relaxing and in one cell of its face, in O, LaCu at 0.7 Å, O at 1.3 Å", "TaC ends, before relaxing and in one cell of its face, in TaC, TaC at 2.2 Å"], "other_endings": [], "bonding": "shortest distance across 1.89 Å (C–Cu, the film's atom first); contacts within 1.17 times their covalent radii and 0.7 Å of both atoms' shortest: C–Cu 2.9 per nm² at 1.89–2.00 Å, Ta–O 4.3 per nm² at 2.01–2.02 Å, Ta–Cu 1.4 per nm² at 2.68 Å, C–La 4.3 per nm² at 2.92–3.02 Å, Ta–La 1.4 per nm² at 3.42 Å", "structure": {"cell_A": [[3.832, 6.054, 0.0], [-7.664, 6.054, 0.0], [0.0, 0.0, 43.2]], "symbols": "O La Cu O O La Cu O O La Cu O O La Cu O O La Cu O O La Cu O O La Cu O O La Cu O O La Cu O O La Cu O O La Cu O O La Cu O O La Cu O O La Cu O O La Cu O O La Cu O O La Cu O O La Cu O Ta C Ta C Ta C Ta C Ta C Ta C Ta C Ta C Ta C Ta C Ta C Ta C Ta C Ta C Ta C Ta C Ta C Ta C Ta C Ta C Ta C Ta C Ta C Ta C Ta C Ta C Ta C Ta C Ta C Ta C Ta C Ta C Ta C Ta C Ta C Ta C Ta C Ta C Ta C Ta C Ta C Ta C", "substrate_atoms": 72, "positions_from_the_learned_potential_A": [[-3.83, 10.7, 6.65], [-5.74, 5.85, 7.14], [-3.83, 9.02, 7.23], [0.01, 7.3, 7.73], [-5.74, 5.86, 9.49], [-3.83, 7.24, 10.13], [-1.91, 10.24, 10.16], [-1.92, 8.56, 10.8], [-3.83, 7.12, 12.56], [-1.92, 8.47, 13.22], [-3.83, 11.5, 13.22], [-3.83, 3.77, 13.88], [-1.92, 8.33, 15.65], [-3.83, 9.68, 16.31], [-1.92, 6.66, 16.31], [-5.75, 4.98, 16.97], [-3.83, 9.64, 18.74], [-5.73, 4.85, 19.41], [-3.89, 7.96, 19.33], [0.05, 6.28, 20.01], [-5.67, 4.78, 21.94], [-3.89, 6.54, 22.39], [-1.54, 9.72, 23.44], [-1.92, 7.23, 23.35], [0.0, 4.65, 6.65], [1.92, 5.85, 7.14], [0.01, 2.96, 7.23], [-3.83, 7.3, 7.73], [1.92, 5.86, 9.49], [0.0, 1.18, 10.13], [1.92, 4.19, 10.16], [-5.75, 8.56, 10.8], [0.0, 1.06, 12.56], [-5.75, 8.47, 13.22], [-0.0, 5.44, 13.22], [-3.83, 9.82, 13.88], [-5.75, 8.33, 15.65], [-0.0, 3.63, 16.31], [-5.75, 6.66, 16.31], [1.92, 4.98, 16.97], [-0.02, 3.55, 18.78], [1.91, 4.88, 19.4], [-0.01, 1.86, 19.42], [-3.95, 6.32, 20.02], [1.93, 4.82, 21.85], [-7.57, 6.05, 22.44], [1.92, 3.9, 23.47], [-6.06, 7.66, 23.21], [-3.83, 4.65, 6.65], [-1.91, 5.85, 7.14], [0.01, 9.02, 7.23], [0.01, 1.24, 7.73], [-1.91, 5.86, 9.49], [0.0, 7.24, 10.13], [-1.91, 4.19, 10.16], [-1.92, 2.51, 10.8], [0.0, 7.12, 12.56], [-1.92, 2.42, 13.22], [-3.83, 5.44, 13.22], [-0.0, 3.77, 13.88], [-1.92, 2.28, 15.65], [-3.83, 3.63, 16.31], [1.92, 6.66, 16.31], [-1.92, 4.98, 16.97], [-3.81, 3.58, 18.75], [-1.93, 4.99, 19.34], [0.06, 7.95, 19.37], [0.04, 0.19, 20.11], [-2.02, 5.13, 21.67], [-0.03, 6.21, 22.4], [-2.37, 3.59, 22.48], [1.07, 8.09, 23.27], [-4.05, 7.27, 36.33], [-1.86, 6.84, 36.55], [-4.6, 5.11, 34.19], [-4.06, 7.27, 34.27], [-4.05, 7.27, 32.02], [-6.24, 7.7, 32.02], [-4.6, 5.11, 29.8], [-4.06, 7.27, 29.82], [-4.05, 7.27, 27.62], [-4.61, 5.11, 27.6], [-4.57, 5.13, 25.56], [-4.04, 7.28, 25.31], [1.97, 3.82, 36.33], [-3.51, 9.43, 36.55], [-6.25, 7.7, 34.19], [1.97, 3.81, 34.27], [1.97, 3.81, 32.02], [-0.22, 4.25, 32.02], [-6.25, 7.7, 29.8], [1.96, 3.81, 29.82], [1.94, 3.74, 27.62], [-6.24, 7.7, 27.53], [-6.24, 7.67, 25.22], [1.96, 3.8, 25.34], [-6.79, 5.54, 36.33], [-4.6, 5.11, 36.55], [-3.51, 9.43, 34.19], [-6.79, 5.54, 34.27], [-6.79, 5.54, 32.02], [2.51, 5.98, 32.02], [-3.51, 9.43, 29.79], [-6.79, 5.54, 29.82], [-6.78, 5.6, 27.61], [-3.5, 9.45, 27.58], [-3.52, 9.47, 25.53], [-6.81, 5.54, 25.28], [0.33, 6.41, 36.33], [2.51, 5.98, 36.55], [-0.22, 4.24, 34.19], [0.32, 6.41, 34.27], [0.32, 6.41, 32.02], [-1.86, 6.84, 32.02], [-0.23, 4.24, 29.79], [0.32, 6.41, 29.81], [0.28, 6.47, 27.6], [-0.22, 4.25, 27.58], [-0.26, 4.21, 25.53], [0.32, 6.36, 25.31], [-0.77, 2.09, 36.33], [-6.24, 7.71, 36.55], [2.51, 5.97, 34.19], [-0.77, 2.08, 34.27], [-0.77, 2.08, 32.02], [-2.96, 2.52, 32.02], [2.51, 5.98, 29.8], [-0.77, 2.09, 29.82], [-0.77, 2.08, 27.63], [2.49, 5.96, 27.6], [2.5, 5.98, 25.58], [-0.75, 2.06, 25.32], [-1.32, 9.0, 36.33], [-2.96, 2.52, 36.55], [-1.87, 6.84, 34.19], [-1.32, 9.0, 34.27], [-1.32, 9.0, 32.02], [-3.51, 9.43, 32.02], [-1.86, 6.84, 29.78], [-1.31, 9.0, 29.8], [-1.28, 8.97, 27.6], [-1.88, 6.84, 27.54], [-1.87, 6.85, 25.31], [-1.3, 9.05, 25.26], [-2.41, 4.68, 36.33], [-0.22, 4.25, 36.55], [-2.96, 2.51, 34.19], [-2.41, 4.68, 34.27], [-2.41, 4.68, 32.02], [-4.6, 5.11, 32.02], [-2.96, 2.51, 29.78], [-2.41, 4.68, 29.82], [-2.42, 4.67, 27.62], [-2.95, 2.52, 27.5], [-2.9, 2.51, 25.22], [-2.41, 4.68, 25.27]], "relaxed_positions_A": [[-3.83, 10.7, 6.65], [-5.74, 5.85, 7.14], [-3.83, 9.02, 7.23], [0.01, 7.3, 7.73], [-5.74, 5.86, 9.49], [-3.83, 7.24, 10.13], [-1.91, 10.24, 10.16], [-1.92, 8.56, 10.8], [-3.83, 7.12, 12.56], [-1.92, 8.47, 13.22], [-3.83, 11.5, 13.22], [-3.83, 3.77, 13.88], [-1.92, 8.33, 15.65], [-3.83, 9.68, 16.31], [-1.92, 6.66, 16.31], [-5.75, 4.98, 16.97], [-3.83, 9.6, 18.73], [-5.72, 4.81, 19.43], [-3.89, 7.92, 19.31], [0.05, 6.24, 20.02], [-5.64, 4.75, 21.91], [-3.9, 6.55, 22.41], [-1.56, 9.66, 23.43], [-1.92, 7.11, 23.38], [0.0, 4.65, 6.65], [1.92, 5.85, 7.14], [0.01, 2.96, 7.23], [-3.83, 7.3, 7.73], [1.92, 5.86, 9.49], [0.0, 1.18, 10.13], [1.92, 4.19, 10.16], [-5.75, 8.56, 10.8], [0.0, 1.06, 12.56], [-5.75, 8.47, 13.22], [0.0, 5.44, 13.22], [-3.83, 9.82, 13.88], [-5.75, 8.33, 15.65], [0.0, 3.63, 16.31], [-5.75, 6.66, 16.31], [1.92, 4.98, 16.97], [-0.01, 3.49, 18.77], [1.92, 4.86, 19.43], [0.02, 1.82, 19.41], [-3.93, 6.3, 20.0], [1.95, 4.74, 21.84], [-7.54, 5.94, 22.49], [1.91, 3.83, 23.5], [-6.08, 7.62, 23.24], [-3.83, 4.65, 6.65], [-1.91, 5.85, 7.14], [0.01, 9.02, 7.23], [0.01, 1.24, 7.73], [-1.91, 5.86, 9.49], [0.0, 7.24, 10.13], [-1.91, 4.19, 10.16], [-1.92, 2.51, 10.8], [0.0, 7.12, 12.56], [-1.92, 2.42, 13.22], [-3.83, 5.44, 13.22], [0.0, 3.77, 13.88], [-1.92, 2.28, 15.65], [-3.83, 3.63, 16.31], [1.92, 6.66, 16.31], [-1.92, 4.98, 16.97], [-3.81, 3.52, 18.74], [-1.92, 4.93, 19.38], [0.05, 7.9, 19.36], [0.05, 0.16, 20.11], [-2.04, 5.07, 21.68], [-0.02, 6.13, 22.46], [-2.41, 3.58, 22.57], [1.02, 8.06, 23.29], [-4.07, 7.21, 36.36], [-1.88, 6.78, 36.58], [-4.62, 5.05, 34.23], [-4.08, 7.21, 34.3], [-4.07, 7.21, 32.06], [-6.26, 7.64, 32.06], [-4.62, 5.05, 29.81], [-4.07, 7.21, 29.86], [-4.06, 7.2, 27.63], [-4.62, 5.04, 27.6], [-4.58, 5.07, 25.53], [-4.08, 7.21, 25.36], [1.95, 3.75, 36.36], [-3.53, 9.37, 36.58], [-6.26, 7.64, 34.23], [1.95, 3.75, 34.3], [1.95, 3.75, 32.06], [-0.24, 4.18, 32.06], [-6.26, 7.64, 29.84], [1.95, 3.75, 29.85], [1.93, 3.67, 27.64], [-6.26, 7.64, 27.59], [-6.26, 7.6, 25.24], [1.95, 3.73, 25.39], [-6.81, 5.48, 36.36], [-4.62, 5.05, 36.58], [-3.53, 9.37, 34.23], [-6.81, 5.48, 34.3], [-6.81, 5.48, 32.06], [2.5, 5.91, 32.06], [-3.53, 9.37, 29.79], [-6.81, 5.48, 29.85], [-6.8, 5.54, 27.64], [-3.52, 9.38, 27.58], [-3.53, 9.38, 25.52], [-6.82, 5.49, 25.31], [0.31, 6.35, 36.36], [2.5, 5.91, 36.58], [-0.24, 4.18, 34.23], [0.3, 6.34, 34.3], [0.31, 6.35, 32.06], [-1.88, 6.78, 32.06], [-0.25, 4.17, 29.81], [0.31, 6.34, 29.85], [0.27, 6.38, 27.62], [-0.24, 4.18, 27.59], [-0.28, 4.14, 25.52], [0.3, 6.3, 25.35], [-0.79, 2.02, 36.36], [-6.26, 7.64, 36.58], [2.49, 5.91, 34.23], [-0.79, 2.02, 34.3], [-0.79, 2.02, 32.06], [-2.98, 2.45, 32.06], [2.5, 5.92, 29.8], [-0.79, 2.02, 29.86], [-0.81, 2.01, 27.64], [2.48, 5.89, 27.61], [2.48, 5.91, 25.57], [-0.77, 1.99, 25.37], [-1.34, 8.94, 36.36], [-2.98, 2.45, 36.58], [-1.88, 6.78, 34.23], [-1.34, 8.94, 34.3], [-1.34, 8.94, 32.06], [-3.53, 9.37, 32.06], [-1.88, 6.78, 29.81], [-1.34, 8.94, 29.84], [-1.32, 8.92, 27.63], [-1.89, 6.77, 27.59], [-1.86, 6.77, 25.36], [-1.33, 8.98, 25.3], [-2.43, 4.62, 36.36], [-0.24, 4.18, 36.58], [-2.98, 2.45, 34.23], [-2.43, 4.62, 34.3], [-2.43, 4.62, 32.06], [-4.62, 5.05, 32.06], [-2.99, 2.44, 29.81], [-2.43, 4.61, 29.85], [-2.44, 4.61, 27.64], [-2.97, 2.45, 27.56], [-2.96, 2.43, 25.26], [-2.43, 4.61, 25.3]], "largest_force_eV_per_A": 0.061}, "notes_on_the_results": {"known_limit": "Against measurements of liquid metals on crystals with a gap, this method's works of separation did worse than predicting no change. They are those of ideal, clean faces, and can be many times the measured ones, above all on diamond, SiC and nitrides. Our DFT code often warns that a k-mesh, which is shifted off Γ, lacks the crystal's symmetry. For 107 bulk crystals with that warning, the HSE06 gaps were within 0.1 eV of VASP's. Its effect on the slabs is untested. ", "warnings": ["The joined cell has rearranged, moving an atom of Cu in LaCuO₂ by 1.3 Å, and another search could end elsewhere.", "The crystals have begun to react or mix, and the values include that. These atoms have lost at least half of their shortest bonds to their own crystal, and are bonded to the other: 1 Cu of LaCuO₂ (from O to C) and 1 O of LaCuO₂ (from Cu to Ta)."]}, "run_times": ["structure search with the learned potential PET-MAD and D3 (156 atoms): 240 s on 16 vCPUs (AMD EPYC).", "r²SCAN+rVV10 potentials and edges of a bulk crystal in our DFT code (4 atoms): 9 s on 16 vCPUs (Intel Xeon).", "HSE06 band edges of a bulk crystal in our DFT code (4 atoms): 7 s on 16 vCPUs (AMD EPYC).", "r²SCAN+rVV10 relaxation of a slab in our DFT code, 3 runs (72 to 156 atoms): 41 to 628 s each on 16 vCPUs (AMD EPYC, Intel Xeon).", "r²SCAN+rVV10 single point of a slab in our DFT code (156 atoms): 206 s on 60 vCPUs (AMD EPYC).", "r²SCAN+rVV10 single point of a slab in our DFT code, 2 runs (72 to 84 atoms): 40 to 333 s each on 16 vCPUs (Intel Xeon)."]}